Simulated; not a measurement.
{"formula": "RbAg2NbSe4", "space_group": "Ama2", "property": "Bader charges", "method": {"name": "r²SCAN+rVV10, with Bader's analysis of the density", "program": "our DFT code", "known_error": "In our tests on over 100 crystals, our DFT code's and VASP's mean charges of an element differed by 0.01 e in the median, and by about 0.3 e at most, in perchlorates, where our DFT code's match a calculation with all the electrons."}, "notes": ["Sites are numbered by element in the order of the structure's list, and are given only where an element's atoms differ by 0.05 e or more.", "A Bader charge is not an oxidation state: in a salt it's usually smaller, and in an alloy it also counts how the atoms share the space.", "Our own script averages the atoms' charges, and gives any maximum of the density on a bond between two like atoms of a non-metal or metalloid to those atoms.", "The remaining notes are on the crystal's structure and ground state.", "r²SCAN+rVV10 puts Cu's and Ag's filled d levels too high, so such a compound's gap is typically 0.6 to 1.1 eV too narrow, and can close."], "values": {"mean_charges_e": {"Rb": 0.86, "Ag": 0.23, "Nb": 1.63, "Se": -0.74}, "charges_of_unlike_sites_e": {"Se1": -0.82, "Se2": -0.67, "Se3": -0.73}, "mean_basin_volumes_Å3": {"Rb": 31.1, "Ag": 22.8, "Nb": 14.9, "Se": 36.1}}, "structure": {"cell": {"a": 7.944, "b": 19.639, "c": 6.052}, "sites": [["Rb", "4b", 0.25, 0.18, 0], ["Ag", "4a", 0, 0, 0.2944], ["Ag", "4b", 0.25, 0.3831, 0.2409], ["Nb", "4b", 0.25, 0.3847, 0.7406], ["Se", "4b", 0.25, 0.2826, 0.521], ["Se", "4b", 0.25, 0.4882, 0.5068], ["Se", "8c", -0.005, 0.3792, 0.9683]], "relaxed_in": "r²SCAN+rVV10", "starting_structure": "a guess, made by putting other elements into another crystal's structure, and relaxing or resizing it with learned potentials"}, "ground_state": {"method": "r²SCAN+rVV10", "program": "our DFT code", "energy_above_hull_meV_per_atom": 5, "magnetic_order": "none"}, "run_times": {"this_property": ["Our DFT code, r²SCAN+rVV10 single point with Bader charges (16 atoms, 96 k-points): 39 s on 16 vCPUs (Intel Xeon)."]}}